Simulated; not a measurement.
{"property": "segregation of a dopant, solute or vacancy to a planar fault", "host": "Si", "host_structure": "diamond-cubic", "fault": "extrinsic stacking fault on (1 1 1)", "guest": "interstitial Pt, neutral", "series": ["Interstitials at the extrinsic stacking fault on (1 1 1) in diamond-cubic Si"], "definition": "A segregation energy is that of the cell with the guest at a site, less that with it at the reference, 15.7 Å from the fault's middle. A negative one means that the fault binds the guest. The record is for this charge alone, which needn't be the stable one.", "method": "r²SCAN in VASP 6.6.1, with plane waves and PAW, in a fixed periodic cell of 240 sites, in which the faults lie 31 Å apart and the guest 13.3 Å from its images. The learned potential PET-MAD, which knows no charge, relaxed 17 starts, in the empty spheres and bonds near the fault and far from it. r²SCAN relaxed every atom from 11 starts, among them the potential's lowest forms, shaken and without symmetry. It took the PAW files Si and Pt, and our own optimiser moved the atoms. Any Bader charges are critic2's, on VASP's grid, and any moments are within the PAW spheres. The plane waves had a cutoff of 350 eV, with Gaussian smearing of 0.01 eV, and energies are taken to zero width. The k-mesh was 2×2×1, shifted off Γ. Each final structure was run with and without spin, unless it had closed shells and a gap of over 0.4 eV, and the lower state kept. HSE06 and PBEsol repeated the main sites as single points on r²SCAN's structures, at 350 and 350 eV. The structures were scaled by 0.999 for PBEsol, which brings the pure host to that functional's own volume. HSE06 began from r²SCAN's spin, at the one k-point (¼, ¼, ¼) and with a coarser grid for the orbitals, and its energies add r²SCAN's change from those to its own mesh and grid. There is no spin–orbit coupling, and no vibration or temperature. Neighbours are listed out to 2.87 Å, or to 1.22 times the nearest one's distance if that is more. The clean fault's and the perfect crystal's values are from smaller cells, with their own meshes and cutoffs.", "known_errors": "No segregation energy has been checked against a measurement. Wider or longer cells moved ten guests' energies by 0.003 eV (3%) on average, and at most by 0.019. A search with about three times the starts, and harder shakes, changed one of 32 cases drawn at random by over 0.01 eV: an interstitial H, by 0.08. None of those guests had a lone pair. Any checks and tests that are quoted were made in another program, our DFT code, on like cells. On 33 cases in semiconductors, the two programs' segregation energies differed on average by 0.005 eV (2%) in r²SCAN and 0.004 (2%) in HSE06, and at most by 0.04 of 1.5 eV.", "segregation_energy_on_the_lowest_site_found_in_or_beside_the_fault_eV": {"r2SCAN": -0.213, "HSE06": -0.188, "PBEsol": -0.184}, "agreement": "The methods agree on the sign. They span 0.029, or 15% of their mean size.", "sites": [{"height_ang": 0.0, "segregation_energy_eV": {"r2SCAN": -0.02}, "r2SCAN": {"neighbours_ang": "4 Si at 2.400, 2 Si at 2.405", "bader_charge_e": -1.4, "gap_on_a_mesh_that_misses_the_band_edges_eV": 0.86}}, {"height_ang": -1.72, "segregation_energy_eV": {"r2SCAN": -0.213, "HSE06": -0.188, "PBEsol": -0.184}, "r2SCAN": {"neighbours_ang": "3 Si at 2.389, 3 Si at 2.413", "bader_charge_e": -1.4, "gap_on_a_mesh_that_misses_the_band_edges_eV": 0.76}}, {"height_ang": 3.15, "segregation_energy_eV": {"r2SCAN": -0.193}, "r2SCAN": {"neighbours_ang": "2 Si at 2.343, 4 Si at 2.408", "bader_charge_e": -1.6, "gap_on_a_mesh_that_misses_the_band_edges_eV": 0.84}}, {"height_ang": -12.59, "segregation_energy_eV": {"r2SCAN": 0.001}, "r2SCAN": {"neighbours_ang": "5 Si at 2.401, 1 Si at 2.404", "bader_charge_e": -1.4, "gap_on_a_mesh_that_misses_the_band_edges_eV": 0.83}}, {"height_ang": -15.71, "role": "the reference", "stands_at_eV": 0.0, "r2SCAN": {"neighbours_ang": "3 Si at 2.399, 3 Si at 2.407", "bader_charge_e": -1.4, "gap_on_a_mesh_that_misses_the_band_edges_eV": 0.9}}], "relaxation_volume_at_the_reference_from_the_cell's_pressure_r2SCAN_ang3": 14.0, "clean_fault_r2SCAN": {"energy_mJ_per_m2": 42.3, "expansion_along_the_normal_ang": 0.036, "volume_for_each_site_ang3": 20.15}, "perfect_crystal_r2SCAN": {"space_group": "Fd-3m (227)", "unstrained_cell_to_which_the_indices_refer": {"a_ang": 5.44, "b_ang": 5.44, "c_ang": 5.44, "alpha": 90.0, "beta": 90.0, "gamma": 90.0}, "bulk_modulus_at_fixed_shape_and_sites_GPa": 98, "unstrained_gap_on_its_own_denser_mesh_eV": 0.78}, "structures_r2SCAN": {"about": "The atoms are those nearest the guest, in Å from it, with z along the fault's normal.", "cell_ang": [[11.54, -6.663, 0.0], [0.0, 13.325, 0.0], [0.0, 0.0, 31.444]], "at_a_height_of_-1.72_ang": ["Pt 0.000 0.000 0.000", "Si 0.003 -2.371 -0.287", "Si 2.054 1.186 -0.287", "Si -2.054 1.187 -0.286", "Si -2.030 -1.168 0.576", "Si 0.000 2.345 0.576", "Si 2.032 -1.170 0.575", "Si 0.001 -2.257 -2.643", "Si -1.955 1.130 -2.642", "Si 1.957 1.130 -2.643", "Si 0.001 0.002 3.655", "Si -1.946 -1.122 2.918", "Si 1.948 -1.122 2.918", "Si 0.001 2.251 2.918", "Si -1.918 -1.107 -3.402", "Si 0.001 2.216 -3.401", "Si 1.919 -1.107 -3.402"], "at_the_reference": ["Pt 0.000 0.000 0.000", "Si -0.990 1.796 1.244", "Si 1.061 -1.756 1.243", "Si -0.995 -0.576 -2.106", "Si -0.982 1.792 -1.269", "Si 1.061 -1.747 -1.269", "Si 1.066 0.615 2.069", "Si -2.806 -1.620 1.150", "Si 2.881 1.663 -1.179", "Si -0.917 -2.787 1.976", "Si -2.873 0.599 1.977", "Si -2.878 -1.662 -1.220", "Si 0.992 2.827 -2.003", "Si 2.944 -0.555 -2.003", "Si 2.949 1.703 1.188"]}, "run_times": ["r²SCAN relaxation of the perfect crystal, in VASP (2 atoms): 40 s on 16 vCPUs (AMD EPYC).", "r²SCAN relaxation of a fault, with single points of it and of the perfect crystal, in VASP (20 atoms): 206 s on 32 vCPUs (AMD EPYC).", "a search of a guest's sites and forms on the learned potential PET-MAD (240 atoms): 144 s on 16 vCPUs (Intel Xeon).", "r²SCAN runs of the wide cell without a guest, in VASP, 2 runs (240 atoms): 792 to 2,368 s each on 32 vCPUs (AMD EPYC).", "r²SCAN relaxation and single point of a guest at one site, in VASP, 11 runs (241 atoms): 1,767 to 7,802 s each on 32 vCPUs (AMD EPYC, Intel Xeon).", "HSE06 single points on r²SCAN's structures, in VASP, 2 runs (241 atoms): 2,304 to 2,398 s each on 32 vCPUs (AMD EPYC, Intel Xeon).", "PBEsol search for the perfect crystal's volume, in VASP (2 atoms): 10 s on 16 vCPUs (Intel Xeon).", "PBEsol single points on r²SCAN's structures, in VASP, 2 runs (241 atoms): 333 to 398 s each on 32 vCPUs (AMD EPYC)."]}